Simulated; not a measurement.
{"series": "Adsorption of Sn(NMe2)4 on β-Si₃N₄(0001)", "what_changes": "how the surface is ended", "about": "These values are gathered from the members' own records, and the series may have further members that aren't given here. A pair of members is compared in the methods that have both. The methods disagree on it if two put it in opposite orders, each by more than any stated margin, and it's otherwise too close to tell if one is within that margin. Signs are counted likewise. A percentage is null where the mean size is within the margin. Agreement between methods doesn't show that they're right.", "quantities": [{"quantity": "adsorption energy, in eV", "methods_and_checks": ["Plane-wave PAW DFT, with one adsorbate in a periodic slab's cell. A learned potential proposed the poses, r²SCAN+rVV10 relaxed the best, and the other functionals took its lowest structure, which they relaxed again on metals and left as it was elsewhere, so another form may be lower in them. Each value is for the lowest structure found in which the adsorbate stays whole, counted from the clean slab and the free adsorbate, and is negative for binding. A member that reacted in every start, or in effect in its lowest structure, is missing. Reactions weren't searched for and no barrier was calculated, so a member with no remark on a lower product may be only metastable too. Members can also differ in their cell, as each one's coverage shows, and unlike surfaces in their slab's thickness and in how fully they're ended."], "members": [{"member": "bare β-Si₃N₄(0001)", "note": "0.7 per nm²; Sn bonded to the surface's N at 2.16 Å; counted from a metastable form of the clean slab; its class is unchecked against measurements", "r²SCAN+rVV10": -6.44, "rev-vdW-DF2": -5.94, "RPBE-D3": -5.62, "HSE06-D3": -6.74, "ωB97M-V": -6.52}, {"member": "β-Si₃N₄(0001) with 6.0 F and 6.0 NH per nm²", "note": "0.7 per nm²; no bond to the surface; its class is unchecked against measurements", "r²SCAN+rVV10": -0.7, "rev-vdW-DF2": -0.57, "RPBE-D3": -0.65, "HSE06-D3": -0.75, "ωB97M-V": -0.78}, {"member": "β-Si₃N₄(0001) with 6.0 NH₂ and 6.0 NH per nm²", "note": "0.7 per nm²; hydrogen-bonded; its class is unchecked against measurements", "r²SCAN+rVV10": -0.91, "rev-vdW-DF2": -0.79, "RPBE-D3": -0.91, "HSE06-D3": -0.96, "ωB97M-V": -0.94}, {"member": "β-Si₃N₄(0001) with 6.0 OH and 6.0 NH per nm²", "note": "0.7 per nm²; hydrogen-bonded; counted from a metastable form of the clean slab; its class is unchecked against measurements", "r²SCAN+rVV10": -1.28, "rev-vdW-DF2": -1.18, "RPBE-D3": -1.17, "HSE06-D3": -1.32, "ωB97M-V": -1.24}], "agreement": {"margin": 0.05, "all methods": {"on_each_member's_sign": {"agree": 4, "disagree": 0}, "on_each_pair's_order": {"agree": 6, "disagree": 0}}, "rev-vdW-DF2 against r²SCAN+rVV10": {"on_each_member's_sign": {"agree": 4, "disagree": 0}, "on_each_pair's_order": {"agree": 6, "disagree": 0}, "mean_difference": 0.213, "mean_absolute_difference_as_percent_of_the_mean_size": 9.1, "mean_absolute_difference_in_changes_between_members_as_percent_of_their_mean_size": 6.9}, "RPBE-D3 against r²SCAN+rVV10": {"on_each_member's_sign": {"agree": 4, "disagree": 0}, "on_each_pair's_order": {"agree": 6, "disagree": 0}, "mean_difference": 0.245, "mean_absolute_difference_as_percent_of_the_mean_size": 10.5, "mean_absolute_difference_in_changes_between_members_as_percent_of_their_mean_size": 14.3}, "HSE06-D3 against r²SCAN+rVV10": {"on_each_member's_sign": {"agree": 4, "disagree": 0}, "on_each_pair's_order": {"agree": 6, "disagree": 0}, "mean_difference": -0.11, "mean_absolute_difference_as_percent_of_the_mean_size": 4.7, "mean_absolute_difference_in_changes_between_members_as_percent_of_their_mean_size": 4.4}, "ωB97M-V against r²SCAN+rVV10": {"on_each_member's_sign": {"agree": 4, "disagree": 0}, "on_each_pair's_order": {"agree": 6, "disagree": 0}, "mean_difference": -0.0375, "mean_absolute_difference_as_percent_of_the_mean_size": 2.5, "mean_absolute_difference_in_changes_between_members_as_percent_of_their_mean_size": 2.3}}}]}